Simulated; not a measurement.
{"film": "amorphous In–Sn oxide (In:Sn = 1:1)", "atoms_in_a_cell": {"In": 28, "Sn": 28, "O": 98}, "method": "Plane-wave PAW calculations in our DFT code, on periodic amorphous cells of 52 to 72 metal atoms, which a learned potential quenched and r²SCAN relaxed. The other methods are single points there, and the nuclei are at rest. DD-PBE0 has 1/ε∞ of exact exchange, and HISS is a double range-separated hybrid. DD-RSH-CAM has Thomas and Fermi's range here, counting any filled outer d shells, which isn't fitted to ε(q) as the published method's is. In the gaps that share is 0.252 and that range 1.28 Å⁻¹, while for ε∞ DD-PBE0's share is 1.11 over r²SCAN's ε∞ of the cell. The structures are from the one k-point (¼, ¼, ¼), and the levels and masses from a 2×2×2 mesh that includes Γ. Permittivities are by perturbation theory, with the field on a shifted 2×2×2 mesh in r²SCAN, and at that one k-point in DD-PBE0, which lowered a hybrid's ε∞ by 1% in a cell of InGaZnO₄. The middle of the smooth cutoff is at 540 eV, or 510 in the hybrids and 570 in TASK, and the ageing's trials were at 330.", "film's_making": "The film is modelled by 6 cubic and periodic cells of 154 atoms, with no surface and no hydrogen of their own. They're fully oxidised (In at +3, Sn at +4), so no cation dopes them, and they have no carriers. A learned potential cooled each from a melt, at 30 K/ps from 1,900 to 700 K, at no pressure. Its cations began mixed at random, and cells so small can't show whether they would separate. 1 more of this film's cells was dropped for beginning to crystallise. r²SCAN relaxed the cells to zero pressure, though a cube keeps a shear stress, mostly of 1 to 2 GPa, and aged them: it put a vacancy (neutral, and +2) or a proton at each O, or a hydride beside each metal atom, relaxed, undid that and relaxed again, and kept forms that were over 0.04 eV lower with no O–O or metal–metal bond. A wider search can still find lower ones. A sputtered or ALD film isn't made so, and its structure may differ.", "definitions": "The gap is from the highest filled level to the lowest empty one. The former is a localised tail state, so it isn't a Tauc gap. An edge's zero is the electrostatic potential within 0.5 Å of the O nuclei, less the free atom's, as a mean. It depends on the PAW datasets, so only changes between films in one method mean anything. Those aren't band offsets, since the zero moves with O's neighbours, as a core level does. The mass is the mean of three at the conduction band's minimum, with no carriers. The ions' part is harmonic and at fixed strain, and one soft mode can raise it greatly, so a film's is its cells' median. A metal atom is bonded to each O within 2.65 Å for In and 2.6 Å for Sn. The number of atoms that a state is spread over is the inverse of the sum of their shares' squares. Bragg strength is the mean of the three largest |⟨exp(ik·r)⟩|², and crystal-like atoms are counted by Steinhardt's q₆, each for the more ordered of the cations and the anions. A cell that passed 0.35 or 25% was dropped.", "known_errors": "The following tests are of the same methods in amorphous In–Ga–Zn oxides, and not in this film. In one cell of InGaZnO₄, Γ alone gave gaps within 0.05 eV (1.1%) of this mesh's in r²SCAN, TASK, HSE06, PBE0, DD-RSH-CAM and G₀W₀, and finer meshes raised r²SCAN's ε∞ by 0.4%. G₀W₀'s gap there, at Γ, was 21% wider from HSE06 than from r²SCAN. Before any ageing, eight cells of InGaZnO₄ that were three times as large had mean gaps at Γ 11 ± 4% narrower in r²SCAN and 7 ± 2% in HSE06 than eight of 168 atoms (with standard errors). So the gap isn't converged in size, probably since a larger cell holds a deeper tail state. In r²SCAN those cells were 1.3 ± 0.8% denser, and their mean bonds 0.1 to 0.2% longer. For ten cells drawn at random across the films, r²SCAN in VASP (at 600 eV, with its own PAW datasets) gave gaps at Γ 1.2 to 2.7% narrower than our DFT code's, and pressures of 0.8 to 1.1 GPa, which our DFT code's stiffnesses turn into 0.8 to 1.2% more volume. With harder datasets, at 750 eV and Γ alone, one of them had −0.6 GPa.", "lab_check": "Measured amorphous oxides with Sn, Si or Mg were compared with the nearest of our films, or with a mean of two. Films with W, Al, Hf or any other added cation weren't checked, nor were any masses, edges or permittivities. Four densities, of In–Si and In–Sn oxides, were 7.2% off in r²SCAN (root mean square), and their changes by 60% of the measured ones, which misses our bars of 5 and 50%. In–Si's three were 5 to 9% too high and In–Sn's 4% too low, but they were measured in different ways. With no bar set, ours were 16 and 21% denser than an ALD Sn–Zn oxide and SnO₂ from solution. The peaks of nine In–O, Sn–O and Zn–O bond lengths were 0.8% off (root mean square), within our bar of 2%. Against six measured gaps of oxides with Sn or Mg, HSE06's were 17 to 45% too narrow (31% on average), which misses our bar of 15%, r²SCAN's 63% and TASK's 36%, while DD-RSH-CAM's were on average 18% too wide. HISS's and DD-PBE0's were 12 and 15% off, either way (root mean squares). No method gave the changes from film to film better than guessing none, though the papers' ways of reading a gap differ by about as much as their films do. A measured gap is an extrapolated onset, which leaves out the tail states that set these.", "cell": 6, "structure_in_r²SCAN": {"cube's_side_Å": 12.6437, "positions_Å": ["In 2.297 0.450 2.758", "In 11.018 5.423 2.298", "In 11.135 2.137 2.258", "In 10.931 4.805 8.780", "In 5.115 5.572 3.468", "In 3.342 2.301 11.748", "In 6.843 6.132 0.342", "In 10.352 1.724 10.473", "In 2.298 11.723 7.802", "In 9.062 0.600 4.778", "In 10.902 8.416 1.593", "In 2.111 5.319 9.832", "In 5.179 8.027 5.478", "In 6.981 2.203 11.073", "In 8.075 9.512 6.868", "In 5.196 2.182 1.785", "In 1.249 1.322 9.735", "In 2.209 2.228 6.047", "In 6.042 10.985 9.881", "In 9.211 4.055 12.383", "In 3.083 11.375 0.000", "In 5.442 11.473 6.500", "In 4.579 4.620 6.952", "In 7.685 9.697 0.614", "In 1.907 7.037 2.837", "In 8.636 0.549 1.262", "In 9.714 10.947 11.287", "In 8.227 3.092 7.276", "Sn 2.664 10.283 4.855", "Sn 6.987 7.868 10.180", "Sn 11.428 1.360 7.167", "Sn 8.224 0.285 8.520", "Sn 10.343 7.659 11.358", "Sn 10.618 8.335 8.333", "Sn 0.952 10.056 2.260", "Sn 8.117 7.744 3.918", "Sn 5.523 12.038 2.981", "Sn 3.321 5.000 0.759", "Sn 5.058 1.435 8.607", "Sn 0.129 10.163 10.290", "Sn 8.057 3.970 3.210", "Sn 0.019 0.292 0.134", "Sn 5.933 1.858 5.094", "Sn 1.052 5.494 6.795", "Sn 5.493 4.953 10.263", "Sn 1.530 3.368 2.532", "Sn 12.578 3.932 11.885", "Sn 1.725 8.505 7.346", "Sn 3.567 9.073 10.283", "Sn 7.778 6.202 7.446", "Sn 11.567 7.231 5.013", "Sn 11.737 10.675 6.228", "Sn 1.289 7.630 12.107", "Sn 9.930 10.440 3.623", "Sn 11.301 3.517 5.051", "Sn 4.897 8.972 2.219", "O 10.761 6.762 9.598", "O 6.750 4.520 6.766", "O 3.285 8.737 6.007", "O 2.580 6.835 0.789", "O 7.498 7.391 5.923", "O 6.070 10.585 1.730", "O 6.454 6.271 8.934", "O 4.381 10.705 11.174", "O 3.976 4.892 8.906", "O 5.922 3.105 9.440", "O 1.641 8.912 3.728", "O 2.723 9.708 8.602", "O 9.878 4.483 3.916", "O 2.744 4.999 2.883", "O 6.004 3.417 3.476", "O 8.652 2.192 9.171", "O 4.709 6.014 5.458", "O 5.222 5.153 1.398", "O 3.279 2.912 1.279", "O 0.611 5.800 11.303", "O 4.588 1.116 3.751", "O 3.400 11.792 5.974", "O 1.941 0.592 11.855", "O 4.433 10.456 3.805", "O 10.649 11.736 4.947", "O 5.651 6.708 11.306", "O 7.893 2.452 5.043", "O 8.979 4.893 8.228", "O 12.625 9.032 8.472", "O 12.367 12.297 7.113", "O 1.202 11.602 1.066", "O 0.308 4.753 8.475", "O 3.532 1.558 9.840", "O 10.494 7.127 6.747", "O 4.515 2.425 6.505", "O 1.144 10.253 6.361", "O 1.866 9.683 11.399", "O 8.898 9.073 2.370", "O 5.354 2.015 12.356", "O 2.145 2.139 3.983", "O 0.744 7.346 5.977", "O 11.528 10.249 2.343", "O 5.383 8.929 9.419", "O 8.336 11.611 0.018", "O 1.480 11.485 3.719", "O 6.015 9.555 6.539", "O 12.318 3.752 3.225", "O 8.404 6.996 11.407", "O 9.642 12.448 9.861", "O 10.053 7.121 3.580", "O 2.755 7.307 10.693", "O 7.131 4.358 11.530", "O 6.344 8.085 0.976", "O 2.050 1.148 7.744", "O 8.955 2.455 2.198", "O 12.104 1.877 11.682", "O 11.488 9.238 4.823", "O 7.277 5.836 3.607", "O 6.692 0.787 2.105", "O 0.488 8.381 1.226", "O 10.749 1.743 4.303", "O 6.584 0.425 9.910", "O 6.718 1.323 7.305", "O 3.932 12.608 1.576", "O 0.686 1.573 1.775", "O 4.623 12.087 8.336", "O 12.291 8.408 11.303", "O 10.167 10.018 7.322", "O 1.227 4.339 0.779", "O 3.992 7.411 3.152", "O 11.832 11.458 11.563", "O 6.509 12.474 4.941", "O 9.461 0.639 6.917", "O 2.509 4.294 6.274", "O 10.371 3.168 6.864", "O 8.840 1.983 12.038", "O 8.658 9.502 4.880", "O 2.139 6.678 8.054", "O 3.809 4.491 11.516", "O 10.821 6.649 0.492", "O 8.817 12.040 3.090", "O 10.739 4.016 10.777", "O 11.886 1.837 9.019", "O 12.510 6.634 3.243", "O 10.450 9.434 10.024", "O 12.057 5.247 5.642", "O 7.436 9.717 10.975", "O 0.095 2.466 6.073", "O 8.367 8.035 8.464", "O 7.375 11.181 8.068", "O 10.874 0.448 1.114", "O 6.256 8.409 3.720", "O 1.062 11.781 9.507", "O 8.392 5.038 1.369", "O 9.797 9.196 12.574", "O 11.115 3.866 0.798", "O 1.504 3.287 10.683", "O 3.159 9.699 1.363"], "greatest_shear_stress_from_being_held_cubic_GPa": 2.7}, "network_in_r²SCAN": {"percent_of_atoms_by_their_number_of_bonds": {"In": {"5": 25, "6": 71, "7": 4}, "Sn": {"5": 18, "6": 82}, "O": {"2": 2, "3": 64, "4": 34}}, "bonds'_quartiles_Å": {"In–O": [2.114, 2.173, 2.26], "Sn–O": [2.019, 2.062, 2.118]}, "percent_of_linked_polyhedra_that_share": {"a corner": 67, "an edge": 31, "a face": 1}, "radius_of_a_cell's_widest_void_to_the_nuclei_Å": 2.5, "Bragg_strength": 0.18, "percent_of_crystal-like_atoms": 2, "mean_Bader_charges_e": {"In": 1.97, "Sn": 2.54, "O": -1.29}}, "edge_states_in_HSE06": {"highest_filled": {"atoms_that_it_is_spread_over": 5, "percent_on": {"In": 4, "Sn": 1, "O": 95}}, "lowest_empty": {"atoms_that_it_is_spread_over": 135, "percent_on": {"In": 23, "Sn": 23, "O": 54}}}, "warnings_on_these_values": ["permittivities: soft_polar_mode", "DD-PBE0's ε∞: coarse_field_mesh"], "values": {"gap, in eV": {"r²SCAN": 1.22, "TASK": 2.08, "HSE06": 2.18, "HISS": 3.13, "DD-PBE0": 2.89, "DD-RSH-CAM": 3.6}, "valence edge against a reference at the O atoms, in eV": {"r²SCAN": -10.39, "TASK": -10.91, "HSE06": -11.11, "HISS": -12.14, "DD-PBE0": -11.53, "DD-RSH-CAM": -12.24}, "conduction edge against a reference at the O atoms, in eV": {"r²SCAN": -9.17, "TASK": -8.83, "HSE06": -8.93, "HISS": -9.01, "DD-PBE0": -8.64, "DD-RSH-CAM": -8.65}, "electron's effective mass, in m₀": {"r²SCAN": 0.209, "TASK": 0.256, "HSE06": 0.226}, "optical permittivity ε∞": {"r²SCAN": 4.34, "DD-PBE0": 3.93}, "ions' part of the static permittivity": {"r²SCAN": 11.8}, "density, in g/cm³": {"r²SCAN": 6.66}, "mean In–O bond, in Å": {"r²SCAN": 2.204}, "mean Sn–O bond, in Å": {"r²SCAN": 2.082}, "mean number of bonds of In": {"r²SCAN": 5.79}, "mean number of bonds of Sn": {"r²SCAN": 5.82}, "mean number of bonds of O": {"r²SCAN": 3.32}}, "ageing_in_r²SCAN": {"trials": 681, "distinct_lower_forms_found,_summed_over_their_rounds": 3, "lower_forms_taken": 2, "each_cell's_fall_in_energy_eV": [0.92], "like_trials_afterwards_at_random_sites": 24, "falls_of_over_0.04_eV_in_those": []}, "note_on_the_runs": "A run of the ageing, or of its test, holds up to about 50 relaxations, of which only the longest gives the steps and atoms below. A figure in a warning there is one run's.", "run_times": ["anneals by molecular dynamics, and relaxations with a learned potential, and not DFT, 3 runs (154 atoms): 104 to 937 s each on one shared H100.", "r²SCAN relaxation of the atoms and the volume, in our DFT code, 3 runs (154 atoms): 52 to 109 s each on 16 vCPUs (AMD EPYC, Intel Xeon).", "rough r²SCAN relaxations that age the cell, in our DFT code, 228 runs (153 to 155 atoms): 113 to 1,809 s each on 8 vCPUs (AMD EPYC, Intel Xeon).", "r²SCAN relaxations of the ageing's lower forms, in our DFT code, 2 runs (154 atoms): 60 to 90 s each on 16 vCPUs (AMD EPYC).", "permittivities by perturbation theory, in r²SCAN and then DD-PBE0, in our DFT code (154 atoms): 93 s on one H100.", "single points in r²SCAN, TASK, HSE06, HISS, DD-PBE0, DD-RSH-CAM, with the search for lower states, in our DFT code (154 atoms): 155 s on one H100.", "effective masses by perturbation theory, in r²SCAN, TASK and HSE06, in our DFT code (154 atoms): 24 s on one H100.", "r²SCAN relaxations that test the cell's ageing, in our DFT code (155 atoms): 2,459 s on 16 vCPUs (Intel Xeon)."]}